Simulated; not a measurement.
{"material": "P-6m2 MoC(10-10) on Fmmm Cs₂P₃(100)", "family": "metals on semiconductors and insulators", "design": {"substrate": "Cs2P3", "film": "MoC", "fit": 1}, "method": "One abrupt interface between two stoichiometric slabs in vacuum, at 0 K, with the film strained to the substrate. Indices are on the axes of each space group's standard setting. Each crystal was relaxed beforehand in r²SCAN+rVV10 in VASP. The learned potential PET-MAD ranked its faces and endings, and with D3 chose the arrangement, and but for magnetic metals and some other magnets set the film's thinning and inner displacements and each slab's far face, which DFT holds as they are. r²SCAN+rVV10 in our DFT code (PAW, 480 eV, dipole correction) relaxed up to 6 Å on each side of the interface, and the same atoms of each slab alone, for up to three pairs of endings. The values are those of the pair with the highest work of separation less the cost of its two cuts, which is the potential's less what the bare slabs gain in DFT. Band edges are those of the unstrained bulk crystals in HSE06, plus any spin–orbit shift from r²SCAN in VASP, lined up by the atoms' potentials in each slab's middle, and followed to the interface along any field there.", "check_against_measurements": {"summary": "The barriers were compared with published measurements on 249 pairs, whatever face was measured and with a pair's two barriers related by its measured gap, and were 0.45 eV off for electrons and 0.53 for holes (root mean square), with the largest misses on wide gaps. Their differences between two substrates under one metal beat predicting none, though for electrons only narrowly without the gaps of over 5 eV, but those between two metals on one substrate didn't: they were 0.44 eV off against 0.38, though 70% of those measured at 0.2 eV or more had the right sign. The works were compared with those of 62 pairs, mostly from liquid drops on ceramics or glass and then raised by 28% (the median by which the solid metals' calculated surface energies exceed their liquids' measured surface tensions), and were 0.76 J/m² too high on average, most of all on nitrides, SiC and diamond, and their differences were worse than predicting none (1.04 against 0.54 J/m²). The dipole is unchecked. Where two metals' barriers were calculated to differ by 0.65 eV or more, the measured difference was typically a third of that, so a ranking of metals is the calculation's, and may not hold in real contacts. The 25 electron barriers that were calculated at 0.6 eV or less, with 1.5 eV or more for holes, were 0.5 eV too low on average. About a fifth of the library was added after this comparison: most of its magnets, ordered alloys and semimetals, every crystal of over 24 atoms, and those with Pr, Nd or a noble gas. Eleven electron barriers with those metals, seven of them Cr's, were then 0.77 eV off, or 0.43 without Cr on BN, which was 2.2 eV too low. Three more were stopped unfinished.", "properties": {"electron barrier": {"bar": "missed, with an error in a change of substrate of 0.63 eV, against a bar of 0.40 and 1.31 for predicting no change", "least_change_taken_as_resolved": "0.65 eV"}, "hole barrier": {"bar": "missed, with an error in a change of substrate of 0.80 eV, against a bar of 0.40 and 1.71 for predicting no change", "least_change_taken_as_resolved": "0.8 eV"}}, "failed": {"a barrier's change between two metals on one substrate": "an error of 0.44 eV, against a bar of 0.40 and 0.38 for predicting no change", "work of separation": "an error in a change of 1.04 J/m², against a bar of 0.45 and 0.54 for predicting no change"}}, "known_limit": "Against measurements of liquid metals on crystals with a gap, this method's works of separation did worse than predicting no change. They are those of ideal, clean faces, and can be many times the measured ones, above all on diamond, SiC and nitrides. Our DFT code often warns that a k-mesh, which is shifted off Γ, lacks the crystal's symmetry. For 107 bulk crystals with that warning, the HSE06 gaps were within 0.1 eV of VASP's. Its effect on the slabs is untested.", "warnings": ["Nothing tests how far the two crystals would react in time, or whether this interface could be grown. Other faces, endings or oxygen contents can give very different values."], "caution": "Some of these results are doubtful; see the notes after them.", "substrate": {"formula": "Cs2P3", "space_group": "Fmmm", "lattice_lengths_A": [9.42, 9.976, 14.971], "face": "(100)", "cells_in_the_ending": 1, "outer_planes_before_relaxing": "Cs, P₂ at 0.5 Å, Cs₂P₂ at 2.4 Å (the cut goes through a plane of Cs₂, and leaves it partly filled, with Cs)", "on_the_relaxed_bare_face": "each element's outermost atom lies at a depth of 0.0 Å for Cs and 0.4 Å for P", "hse06_gap_eV": 1.39, "r2scan_rvv10_gap_without_spin_orbit_coupling_eV": 1.02, "spin_orbit_coupling_included": true, "bare_ionisation_energy_eV": 2.77, "bare_electron_affinity_eV": 1.39}, "film": {"formula": "MoC", "space_group": "P-6m2", "lattice_lengths_A": [2.909, 2.909, 2.82], "face": "(10-10)", "cells_in_the_ending": 1, "outer_planes_before_relaxing": "C, Mo at 0.8 Å, C at 2.5 Å", "on_the_relaxed_bare_face": "each element's outermost atom lies at a depth of 0.0 Å for C and 0.6 Å for Mo", "note": "The lattice lengths are the unstrained crystal's, and the bare levels the strained film's.", "bare_work_function_eV": 5.36}, "fit": "9 cells of MoC(10-10) on 1 of Cs₂P₃(100), with [1-21-9] along [01-1], in 74.7 Å² and 140 atoms; the film is strained by +4.3% and −3.0% in the plane and −0.4% along its normal", "values": {"electron_barrier_eV": 0.61, "hole_barrier_eV": 0.78, "work_of_separation_J_per_m2": 1.2, "shortest_distance_across_A": 1.78, "interface_dipole_eV": 3.37}, "standard_errors": {}, "definitions": {"electron_barrier_eV": "The substrate's conduction edge less the Fermi level.", "hole_barrier_eV": "The Fermi level less the substrate's valence edge.", "work_of_separation_J_per_m2": "The energy to part the interface into two relaxed slabs, with the film still strained.", "shortest_distance_across_A": "The shortest distance between an atom of the substrate and one of the film.", "interface_dipole_eV": "How far joining raises the film's levels against the substrate's, from where a common vacuum level puts them."}, "search": ["the learned potential PET-MAD, with D3's dispersion, relaxed 32 placings, and has a work of separation of 1.12 J/m² for this one", "Cs₂P₃ ends, before relaxing and in one cell of its face, in Cs, P₂ at 0.5 Å, Cs₂P₂ at 2.4 Å (the cut goes through a plane of Cs₂, and leaves it partly filled, with Cs)", "MoC ends, before relaxing and in one cell of its face, in C, Mo at 0.8 Å, C at 2.5 Å"], "other_endings": [], "bonding": "shortest distance across 1.78 Å (C–P, the film's atom first); contacts within 1.17 times their covalent radii and 0.7 Å of both atoms' shortest: C–P 2.7 per nm² at 1.78–1.79 Å, C–Cs 8.0 per nm² at 3.12–3.66 Å, Mo–Cs 4.0 per nm² at 3.60–3.83 Å", "structure": {"cell_A": [[8.995, 0.0, 0.0], [-3.464, 8.302, 0.0], [0.0, 0.0, 50.4]], "symbols": "Cs P P Cs Cs P P P P Cs Cs P P Cs Cs P P P P Cs Cs P P Cs Cs P P P P Cs Cs P P Cs Cs P P P P Cs Cs P P Cs Cs P P P P Cs Mo C Mo C Mo C Mo C Mo C Mo C Mo C Mo C Mo C Mo C Mo C Mo C Mo C Mo C Mo C Mo C Mo C Mo C Mo C Mo C Mo C Mo C Mo C Mo C Mo C Mo C Mo C Mo C Mo C Mo C Mo C Mo C Mo C Mo C Mo C Mo C Mo C Mo C Mo C Mo C Mo C Mo C Mo C Mo C Mo C", "substrate_atoms": 50, "positions_from_the_learned_potential_A": [[4.5, 0.01, 7.69], [3.56, 3.46, 8.16], [1.96, 4.85, 8.15], [4.59, 6.3, 10.02], [0.94, 2.0, 10.01], [1.1, 5.52, 10.0], [4.41, 2.79, 10.01], [1.89, 4.79, 11.87], [3.63, 3.51, 11.87], [-1.73, 4.15, 12.37], [4.5, 0.0, 12.42], [-2.55, 7.74, 12.81], [8.08, 0.56, 12.81], [1.59, 2.39, 14.67], [3.94, 5.91, 14.67], [7.2, 1.2, 14.67], [-1.67, 7.11, 14.67], [8.1, 0.59, 16.52], [-2.57, 7.71, 16.52], [1.03, 8.3, 17.02], [-1.73, 4.15, 17.02], [3.66, 3.56, 17.53], [1.87, 4.74, 17.53], [4.36, 6.54, 19.38], [1.17, 1.76, 19.38], [0.97, 5.35, 19.38], [4.56, 2.95, 19.38], [1.87, 4.74, 21.23], [3.66, 3.56, 21.23], [-1.73, 4.15, 21.73], [1.03, 8.3, 21.73], [-2.57, 7.71, 22.24], [8.1, 0.59, 22.24], [1.59, 2.39, 24.09], [3.94, 5.91, 24.09], [7.2, 1.2, 24.09], [-1.67, 7.11, 24.09], [8.11, 0.59, 25.95], [-2.54, 7.75, 25.94], [1.15, 8.28, 26.31], [7.05, 4.17, 26.21], [3.44, 3.6, 27.01], [1.58, 4.65, 26.92], [5.1, 6.29, 29.15], [7.99, 2.29, 29.38], [0.48, 5.38, 28.61], [4.38, 3.0, 28.86], [2.06, 5.47, 30.14], [2.62, 3.26, 30.17], [2.54, 0.1, 29.33], [2.44, 7.52, 42.71], [4.02, 0.14, 42.02], [5.33, 0.6, 40.31], [3.44, 1.53, 39.46], [2.44, 7.52, 37.79], [4.02, 0.14, 36.96], [5.32, 0.6, 35.28], [3.45, 1.54, 34.45], [4.77, 1.96, 32.75], [4.02, 0.14, 32.12], [3.6, 4.75, 42.71], [1.71, 5.67, 42.02], [3.02, 6.14, 40.31], [1.13, 7.06, 39.46], [3.6, 4.76, 37.79], [1.71, 5.68, 36.96], [3.02, 6.13, 35.28], [1.13, 7.05, 34.44], [2.45, 7.55, 32.77], [1.7, 5.66, 31.88], [4.75, 1.99, 42.71], [2.87, 2.91, 42.02], [4.17, 3.37, 40.31], [2.29, 4.3, 39.46], [4.75, 1.99, 37.79], [2.87, 2.91, 36.96], [4.17, 3.37, 35.29], [2.29, 4.29, 34.45], [3.64, 4.76, 32.79], [2.87, 2.92, 31.9], [-0.17, 6.6, 42.71], [-2.06, 7.52, 42.02], [-0.75, 7.98, 40.31], [0.83, 0.61, 39.46], [-0.17, 6.6, 37.79], [-2.06, 7.52, 36.96], [-0.74, 7.99, 35.28], [0.83, 0.61, 34.5], [2.13, 1.05, 32.8], [-2.06, 7.53, 32.21], [0.98, 3.83, 42.71], [-0.9, 4.75, 42.02], [0.41, 5.22, 40.31], [-1.48, 6.14, 39.46], [0.98, 3.83, 37.79], [-0.9, 4.76, 36.96], [0.41, 5.22, 35.29], [-1.48, 6.14, 34.49], [-0.19, 6.63, 32.76], [-0.88, 4.75, 32.23], [2.14, 1.06, 42.71], [0.25, 1.98, 42.02], [1.56, 2.45, 40.31], [-0.33, 3.37, 39.46], [2.14, 1.07, 37.79], [0.25, 1.99, 36.96], [1.56, 2.46, 35.29], [-0.32, 3.37, 34.51], [0.94, 3.83, 32.79], [0.28, 2.0, 32.25], [6.21, 5.67, 42.71], [4.32, 6.6, 42.02], [5.63, 7.06, 40.31], [3.74, 7.98, 39.46], [6.21, 5.68, 37.79], [4.32, 6.6, 36.96], [5.63, 7.06, 35.3], [3.74, 7.98, 34.49], [8.52, 0.14, 32.8], [4.3, 6.58, 32.25], [7.37, 2.91, 42.71], [5.48, 3.83, 42.02], [6.79, 4.29, 40.31], [4.9, 5.22, 39.46], [7.36, 2.91, 37.79], [5.48, 3.83, 36.96], [6.79, 4.29, 35.3], [4.9, 5.22, 34.5], [6.22, 5.68, 32.8], [5.46, 3.83, 32.24], [8.52, 0.14, 42.71], [6.63, 1.06, 42.02], [7.94, 1.53, 40.31], [6.05, 2.45, 39.46], [8.52, 0.14, 37.79], [6.63, 1.07, 36.96], [7.94, 1.52, 35.3], [6.05, 2.45, 34.5], [7.35, 2.92, 32.83], [6.64, 1.06, 32.23]], "relaxed_positions_A": [[4.5, 0.01, 7.69], [3.56, 3.46, 8.16], [1.96, 4.85, 8.15], [4.59, 6.3, 10.02], [0.94, 2.0, 10.01], [1.1, 5.52, 10.0], [4.41, 2.79, 10.01], [1.89, 4.79, 11.87], [3.63, 3.51, 11.87], [-1.73, 4.15, 12.37], [4.5, 0.0, 12.42], [-2.55, 7.74, 12.81], [8.08, 0.56, 12.81], [1.59, 2.39, 14.67], [3.94, 5.91, 14.67], [7.2, 1.2, 14.67], [-1.67, 7.11, 14.67], [8.1, 0.59, 16.52], [-2.57, 7.71, 16.52], [1.03, 8.3, 17.02], [-1.73, 4.15, 17.02], [3.66, 3.56, 17.53], [1.87, 4.74, 17.53], [4.36, 6.54, 19.38], [1.17, 1.76, 19.38], [0.97, 5.35, 19.38], [4.56, 2.95, 19.38], [1.87, 4.74, 21.23], [3.66, 3.56, 21.23], [-1.73, 4.15, 21.73], [1.03, 8.3, 21.73], [-2.57, 7.71, 22.24], [8.1, 0.59, 22.24], [1.59, 2.39, 24.09], [3.94, 5.91, 24.09], [7.2, 1.2, 24.09], [-1.67, 7.11, 24.09], [8.11, 0.6, 25.95], [-2.56, 7.72, 25.95], [1.15, 8.26, 26.31], [7.05, 4.15, 26.22], [3.45, 3.57, 27.07], [1.59, 4.6, 26.98], [5.15, 6.29, 29.2], [8.0, 2.22, 29.37], [0.51, 5.39, 28.64], [4.37, 3.0, 28.92], [2.09, 5.52, 30.18], [2.58, 3.23, 30.2], [2.53, 0.08, 29.29], [2.43, 7.53, 42.73], [4.0, 0.15, 42.04], [5.31, 0.62, 40.32], [3.42, 1.54, 39.48], [2.43, 7.54, 37.81], [4.0, 0.16, 36.97], [5.31, 0.61, 35.29], [3.43, 1.55, 34.46], [4.76, 1.98, 32.77], [4.0, 0.16, 32.13], [3.58, 4.77, 42.73], [1.7, 5.69, 42.04], [3.0, 6.15, 40.32], [1.12, 7.08, 39.48], [3.58, 4.77, 37.81], [1.7, 5.69, 36.97], [3.0, 6.15, 35.3], [1.12, 7.07, 34.45], [2.44, 7.55, 32.78], [1.66, 5.67, 31.91], [4.74, 2.0, 42.73], [2.85, 2.92, 42.04], [4.16, 3.39, 40.32], [2.27, 4.31, 39.48], [4.74, 2.0, 37.81], [2.85, 2.93, 36.97], [4.16, 3.38, 35.3], [2.27, 4.31, 34.47], [3.62, 4.78, 32.81], [2.88, 2.95, 31.94], [-0.19, 6.61, 42.73], [-2.07, 7.53, 42.04], [-0.76, 8.0, 40.32], [0.81, 0.62, 39.48], [-0.19, 6.62, 37.81], [-2.07, 7.54, 36.97], [-0.76, 8.0, 35.3], [0.82, 0.62, 34.49], [2.11, 1.08, 32.8], [-2.09, 7.54, 32.15], [0.97, 3.84, 42.73], [-0.92, 4.77, 42.04], [0.39, 5.23, 40.32], [-1.5, 6.15, 39.48], [0.97, 3.85, 37.81], [-0.92, 4.77, 36.97], [0.39, 5.24, 35.3], [-1.49, 6.16, 34.49], [-0.21, 6.64, 32.77], [-0.89, 4.75, 32.21], [2.12, 1.08, 42.73], [0.24, 2.0, 42.04], [1.54, 2.46, 40.32], [-0.34, 3.39, 39.48], [2.12, 1.08, 37.81], [0.24, 2.0, 36.97], [1.55, 2.47, 35.3], [-0.34, 3.38, 34.51], [0.92, 3.84, 32.81], [0.28, 2.02, 32.22], [6.2, 5.69, 42.73], [4.31, 6.61, 42.04], [5.62, 7.08, 40.32], [3.73, 8.0, 39.48], [6.19, 5.69, 37.81], [4.31, 6.61, 36.97], [5.61, 7.08, 35.31], [3.73, 8.0, 34.48], [8.5, 0.16, 32.81], [4.27, 6.6, 32.21], [7.35, 2.92, 42.73], [5.46, 3.84, 42.04], [6.77, 4.31, 40.32], [4.88, 5.23, 39.48], [7.35, 2.93, 37.81], [5.46, 3.85, 36.97], [6.77, 4.31, 35.31], [4.88, 5.24, 34.5], [6.2, 5.7, 32.83], [5.45, 3.87, 32.2], [8.5, 0.15, 42.73], [6.62, 1.08, 42.04], [7.93, 1.54, 40.32], [6.04, 2.46, 39.48], [8.5, 0.16, 37.81], [6.62, 1.08, 36.97], [7.93, 1.54, 35.31], [6.03, 2.46, 34.49], [7.34, 2.93, 32.84], [6.63, 1.08, 32.19]], "largest_force_eV_per_A": 0.03}, "notes_on_the_results": {"warnings": ["Cs₂P₃'s bare levels, and so the dipole, are those of its partly filled plane, and may be far from a real surface's. So may the line-up, where the crystals hardly bond.", "The joined cell has rearranged, moving an atom of Cs in Cs₂P₃ by 2.7 Å, and another search could end elsewhere."]}, "run_times": ["structure search with the learned potential PET-MAD and D3 (140 atoms): 227 s on 16 vCPUs (Intel Xeon).", "r²SCAN+rVV10 potentials and edges of a bulk crystal in our DFT code (10 atoms): 7 s on 16 vCPUs (AMD EPYC).", "HSE06 band edges of a bulk crystal in our DFT code (10 atoms): 12 s on 16 vCPUs (Intel Xeon).", "r²SCAN+rVV10 relaxation of a slab in our DFT code, 3 runs (50 to 140 atoms): 114 to 477 s each on 16 vCPUs (Intel Xeon).", "r²SCAN+rVV10 single point of a slab in our DFT code, 3 runs (50 to 140 atoms): 63 to 286 s each on 16 vCPUs (AMD EPYC, Intel Xeon)."]}